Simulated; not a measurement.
{"property": "how strain changes a point defect's energies", "host": "wurtzite ZnO", "formula": "ZnO", "defect": "Cu on a site of Zn paired with Sn on a site of Zn", "symbol": "Cu_Zn–Sn_Zn", "method": "Plane-wave PAW DFT, in a supercell of 300 sites with one k-point at Γ, Gaussian smearing of 0.01 eV and no symmetry, at 0 K and without vibrations, dispersion or spin–orbit coupling. Each charge starts from its own lowest site, structure and spin, which a search of many sites, rebonded shapes and random moves had found in r²SCAN and HSE06, without strain and with an older build. HSE06 relaxed the atoms to 0.005 eV/Å without strain, and to 0.01 at each strain of the series. DD-r²SCAN, r²SCAN and HSEsol each moved the atoms again, without strain. Each method has its own lattice and elastic constants, and its cutoff's middle is 510 eV in HSE06, 570 eV in DD-r²SCAN, 570 eV in r²SCAN and 570 eV in HSEsol. DD-r²SCAN is a dielectric-dependent global hybrid on r²SCAN, whose 23.1% of exact exchange is the inverse of r²SCAN's optical permittivity. Each relaxed cell was searched for lower electronic states, with an open shell's net spin held. A strained one starts from the unstrained structure and magnetic order, so another form may come lower under strain. Dipoles come from the stress less the perfect supercell's, averaged over the defect's own symmetry. Charged formation energies have Kumagai and Oba's correction, with r²SCAN's static permittivity and its slope in the strain. Their dipoles take the band edge's own slope, in place of the program's estimated offset.", "known_error": "Against measurements, and as a share of their mean size, HSE06 missed the volumes of 12 dopants in Si, Ge, GaAs and diamond by 20% on average, the pressure shifts of 16 levels in Si, Ge, GaAs and InP by 19%, and the traceless dipoles of 6 defects in Si and diamond by 26%, with every clear sign right. Most of those levels' shifts are largely the band's own. No other host was checked, and so no oxide or nitride.", "definitions": "Strain and stress are positive in tension. The conventional cell's a lies along x and its b in the plane of x and y, and tensors are listed as xx, yy, zz, yz, xz and xy. The elastic dipole is minus the formation energy's slope in the strain, with the atoms' chemical potentials fixed. The relaxation volume is that energy's slope in the pressure, where 1 Å³ is 6.24 meV/GPa. It's the crystal's change of volume at a fixed number of sites. An atom's listed neighbours are only its nearest, and may leave out bonds that are over about a tenth longer. A charged defect's values depend on where its electrons go, and have the Fermi level tied to the valence band's top unless they name the conduction band. Where a strain splits either edge, dipoles and slopes take its mean, while the series takes the highest valence state and the lowest conduction one. Under biaxial strain the crystal is a film on the named plane with a free face, and under uniaxial stress a bar along the named direction with free sides, both by linear elasticity. Slopes are for the printed orientation under each equivalent plane or direction. The series takes at each sign the one that lowers the energy most, as if the defect could turn. Each charge is oriented and turned by itself, so the difference of two charges' printed slopes needn't be a level's. The values hold only for the printed form and its copies under the host's symmetry. Any form on an unlike site or along an unlike bond (basal instead of along c, or the reverse) wasn't strained, though it can lie close in energy and have slopes of the other sign.", "notes": ["At some strains the program doubted the state or energy of the charge +2 (changed_orbitals).", "r²SCAN has no value for the charge +1, since its spin was shared out differently.", "In HSE06 a first series tipped the charge +1 into a form that is 0.06 eV lower even without strain, and all its values are for that form."], "host_crystal": {"space_group": "P6_3mc", "a_b_c_Å": {"HSE06": [3.249, 3.249, 5.221], "DD-r²SCAN": [3.226, 3.226, 5.176], "r²SCAN": [3.236, 3.236, 5.211], "HSEsol": [3.215, 3.215, 5.167]}, "volume_per_atom_Å3": {"HSE06": 11.94, "DD-r²SCAN": 11.66, "r²SCAN": 11.81, "HSEsol": 11.57}, "bulk_modulus_GPa": {"HSE06": 145, "DD-r²SCAN": 158, "r²SCAN": 150, "HSEsol": 158}, "elastic_constants_in_HSE06_GPa": {"C11": 213, "C12": 121, "C13": 105, "C33": 219, "C44": 43, "C66": 46}, "band_gap_eV": {"HSE06": 2.52, "DD-r²SCAN": 3.41, "r²SCAN": 1.26, "HSEsol": 2.48}, "gap_under_pressure_meV_per_GPa": {"HSE06": 16.1, "DD-r²SCAN": 15.4, "r²SCAN": 10.3, "HSEsol": 14.6}, "dipole_to_add_per_unit_charge_for_the_conduction_band_in_HSE06_eV": [1.6, 1.6, 3.6, 0.0, 0.0, 0.0]}, "states": [{"charge": 2, "net_spin_μB": 1, "structure_in_HSE06": {"point_group_within_0.04_Å": "1", "in_words": "One Sn has 4 O at 1.96 Å, and lies on a site of Zn, which in the perfect crystal has 4 neighbours at a mean 1.98 Å. One Cu has 3 O at 1.90 to 1.91 Å, and lies 0.31 Å from a site of Zn, which in the perfect crystal has 4 neighbours at a mean 1.98 Å. The largest moments, in μB, are 0.77 on Cu.", "nearest_atoms_Å": ["Cu -0.93 -0.51 1.39", "Sn 0.93 0.51 -1.39", "O -0.65 -0.47 3.27", "O -2.31 0.48 0.54", "O -0.72 -2.25 0.62", "O 0.98 0.54 0.56", "O 0.93 2.38 -2.01", "O -0.68 -0.42 -2.02", "O 2.55 -0.43 -2.01"]}, "Bader_charges_and_volumes_in_HSE06": "Sn +2.41 e and 12.5 Å³; Cu +1.21 e and 11.1 Å³; the perfect host's O -1.31 e and 13.4 Å³; the perfect host's Zn +1.31 e and 10.4 Å³", "elastic_dipole_eV": {"HSE06": [12.2, 11.5, 9.2, -0.9, 0.7, 0.8], "DD-r²SCAN": [12.7, 12.1, 9.7, -0.7, 0.8, 0.7], "r²SCAN": [12.9, 12.1, 10.6, -0.8, 0.8, 0.8], "HSEsol": [12.5, 11.9, 9.6, -0.9, 0.9, 0.8]}, "relaxation_volume_Å3": {"HSE06": 12.1, "DD-r²SCAN": 11.6, "r²SCAN": 12.6, "HSEsol": 11.5}, "relaxation_volume_with_the_Fermi_level_at_the_conduction_band_Å3": {"HSE06": 17.2, "DD-r²SCAN": 16.5, "r²SCAN": 15.9, "HSEsol": 16.1}, "slopes_of_the_formation_energy": {"meV_per_%_of_biaxial_strain": {"(0 0 1)": {"HSE06": -149, "DD-r²SCAN": -148, "r²SCAN": -141, "HSEsol": -147}}, "meV_per_%_of_strain_under_uniaxial_stress": {"[1 0 0]": {"HSE06": -47, "DD-r²SCAN": -45, "r²SCAN": -43, "HSEsol": -45}, "[1 1 0]": {"HSE06": -49, "DD-r²SCAN": -47, "r²SCAN": -45, "HSEsol": -48}, "[0 1 0]": {"HSE06": -30, "DD-r²SCAN": -29, "r²SCAN": -23, "HSEsol": -28}}}}, {"charge": 1, "net_spin_μB": 0, "structure_in_HSE06": {"point_group_within_0.1_Å": "m", "in_words": "One Sn has 5 O at 1.95 to 2.11 Å, and lies 0.36 Å from a site of Zn, which in the perfect crystal has 4 neighbours at a mean 1.98 Å. One Cu has 2 O at 1.88 Å, and lies 0.63 Å from a site of Zn, which in the perfect crystal has 4 neighbours at a mean 1.98 Å. The host's other largest moves are O by 0.77 Å and Zn by 0.30 Å.", "nearest_atoms_Å": ["Cu -1.03 -0.59 -1.29", "Sn 1.03 0.59 1.29", "O -2.31 0.74 -1.61", "O -0.51 -2.37 -1.61", "O -0.66 -0.38 1.26", "O 1.04 2.59 1.12", "O 2.76 -0.39 1.12", "O 1.11 0.64 -0.81", "O 1.08 0.62 3.40", "Zn 1.02 0.59 -3.87"]}, "Bader_charges_and_volumes_in_HSE06": "Sn +2.47 e and 11.5 Å³; Cu +0.67 e and 13.8 Å³", "elastic_dipole_eV": {"HSE06": [13.4, 14.4, 6.5, -0.1, -0.1, -0.8], "DD-r²SCAN": [13.4, 14.5, 5.0, -0.1, -0.2, -0.9], "HSEsol": [13.4, 14.4, 5.4, -0.2, -0.3, -0.9]}, "relaxation_volume_Å3": {"HSE06": 12.5, "DD-r²SCAN": 10.9, "HSEsol": 11.1}, "relaxation_volume_with_the_Fermi_level_at_the_conduction_band_Å3": {"HSE06": 15.1, "DD-r²SCAN": 13.4, "HSEsol": 13.4}, "slopes_of_the_formation_energy": {"meV_per_%_of_biaxial_strain": {"(0 0 1)": {"HSE06": -216, "DD-r²SCAN": -227, "HSEsol": -223}}, "meV_per_%_of_strain_under_uniaxial_stress": {"[1 0 0], [1 1 0]": {"HSE06": -54, "DD-r²SCAN": -55, "HSEsol": -54}, "[0 1 0]": {"HSE06": -74, "DD-r²SCAN": -77, "HSEsol": -76}}}}], "levels": [{"transition": "(+2/+1)", "notes": ["These charges' lowest forms are different centres, on unlike sites, along unlike axes or with their parts exchanged. So this level and its shifts hold only if the defect can move from one to the other."], "above_the_valence_band_eV": {"HSE06": 1.76, "DD-r²SCAN": 2.37, "HSEsol": 1.67}, "growth_of_its_distance_from_the_valence_band_meV_per_GPa": {"HSE06": 3, "DD-r²SCAN": -4, "HSEsol": -2}, "growth_of_its_distance_from_the_conduction_band_meV_per_GPa": {"HSE06": 14, "DD-r²SCAN": 20, "HSEsol": 17}}], "agreement_of_the_methods": "Each of the defect's volumes and slopes has 3 to 4 methods. Of the 13 that aren't close to zero, they differ on the sign of 1 (the shift of (+2/+1) from the valence band), and their range is a median 8% of the largest size.", "series_in_HSE06": {"hydrostatic_pressure": {"volume_change_%": [-1.5, 0.0, 1.5], "pressure_GPa": [2.25, 0.0, -2.1], "band_gap_eV": [2.559, 2.524, 2.489], "charge_+2": {"change_in_formation_energy_meV": [162, 0, -161], "the_same_at_the_conduction_band_meV": [231, 0, -231], "mean_distance_from_Sn_to_its_4_nearest_O_Å": [1.957, 1.961, 1.966], "mean_distance_from_Cu_to_its_3_nearest_O_Å": [1.898, 1.904, 1.91]}, "charge_+1": {"change_in_formation_energy_meV": [164, 0, -174], "the_same_at_the_conduction_band_meV": [199, 0, -209], "mean_distance_from_Sn_to_its_5_nearest_O_Å": [2.03, 2.033, 2.037], "mean_distance_from_Cu_to_its_2_nearest_O_Å": [1.877, 1.877, 1.874]}, "(+2/+1)_between_different_centres_above_the_valence_band_eV": [1.758, 1.755, 1.742]}, "biaxial_strain_on_(0 0 1)": {"strain_%": [-2.0, -1.0, 0.0, 1.0, 2.0], "stress_GPa": [-4.88, -2.39, 0.0, 2.27, 4.43], "volume_change_per_unit_strain": 1.04, "band_gap_eV": [2.508, 2.519, 2.524, 2.523, 2.516], "rise_of_the_valence_top_beyond_its_mean_slope_meV": [2, 1, 0, 1, 3], "charge_+2": {"change_in_formation_energy_meV": [275, 142, 0, -184, -391], "the_same_at_the_conduction_band_meV": [243, 132, 0, -187, -407], "mean_distance_from_Sn_to_its_4_nearest_O_Å": [1.954, 1.958, 1.961, 1.965, 1.97], "mean_distance_from_Cu_to_its_3_nearest_O_Å": [1.895, 1.9, 1.904, 1.908, 1.909]}, "charge_+1": {"change_in_formation_energy_meV": [412, 211, 0, -219, -444], "the_same_at_the_conduction_band_meV": [396, 206, 0, -220, -452], "mean_distance_from_Sn_to_its_5_nearest_O_Å": [2.026, 2.03, 2.033, 2.036, 2.04], "mean_distance_from_Cu_to_its_2_nearest_O_Å": [1.888, 1.881, 1.877, 1.875, 1.875]}, "(+2/+1)_between_different_centres_above_the_valence_band_eV": [1.893, 1.824, 1.755, 1.721, 1.703]}, "uniaxial_stress_along_[1 0 0]_unless_another_is_named": {"strain_%": [-1.0, 0.0, 1.0], "stress_GPa": [-1.33, 0.0, 1.3], "volume_change_per_unit_strain": 0.29, "band_gap_eV": [2.506, 2.524, 2.507], "rise_of_the_valence_top_beyond_its_mean_slope_meV": [17, 0, 16], "charge_+2": {"direction": ["[0 1 0]", null, "[1 1 0]"], "change_in_formation_energy_meV": [61, 0, -18], "the_same_at_the_conduction_band_meV": [25, 0, -52], "mean_distance_from_Sn_to_its_4_nearest_O_Å": [1.96, 1.961, 1.963], "mean_distance_from_Cu_to_its_3_nearest_O_Å": [1.902, 1.904, 1.905]}, "charge_+1": {"direction": ["[1 0 0]", null, "[0 1 0]"], "change_in_formation_energy_meV": [68, 0, -58], "the_same_at_the_conduction_band_meV": [50, 0, -75], "mean_distance_from_Sn_to_its_5_nearest_O_Å": [2.032, 2.033, 2.034], "mean_distance_from_Cu_to_its_2_nearest_O_Å": [1.88, 1.877, 1.881]}, "(+2/+1)_between_different_centres_above_the_valence_band_eV": [1.762, 1.755, 1.715]}}, "run_times": ["HSE06 relaxation and search for lower states of the perfect supercell, in the DFT code (300 atoms): 42 s on one H200.", "HSE06 relaxation and search for lower states, in the DFT code, 4 runs (300 atoms): 58 to 110 s each on one H100.", "HSE06 relaxations and searches for lower states under strain of the perfect supercell, in the DFT code, 5 runs (300 atoms): 83 to 149 s each on one H200.", "HSE06 relaxations and searches for lower states under strain, in the DFT code, 3 runs (300 atoms): 415 to 669 s each on one H100.", "DD-r²SCAN relaxation and search for lower states of the perfect supercell, in the DFT code (300 atoms): 66 s on one H200.", "DD-r²SCAN relaxation and search for lower states, in the DFT code, 2 runs (300 atoms): 88 to 169 s each on one H100.", "r²SCAN relaxation and search for lower states of the perfect supercell, in the DFT code (300 atoms): 86 s on 32 vCPUs (AMD EPYC).", "r²SCAN relaxation and search for lower states, in the DFT code, 2 runs (300 atoms): 421 to 668 s each on 32 vCPUs (AMD EPYC 9755).", "HSEsol relaxation and search for lower states of the perfect supercell, in the DFT code (300 atoms): 69 s on one H100.", "HSEsol relaxation and search for lower states, in the DFT code, 2 runs (300 atoms): 78 to 104 s each on one H100."]}